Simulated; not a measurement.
{"material": "Fm-3m Ca(111) on I-42d MgSiAs₂(110)", "family": "metals on semiconductors and insulators", "design": {"substrate": "MgSiAs2", "film": "Ca", "fit": 1}, "method": "One abrupt interface between two stoichiometric slabs in vacuum, at 0 K, with the film strained to the substrate. Indices are on the axes of each space group's standard setting. Each crystal was relaxed beforehand in r²SCAN+rVV10 in VASP. The learned potential PET-MAD ranked its faces and endings, and with D3 chose the arrangement, and but for magnetic metals and some other magnets set the film's thinning and inner displacements and each slab's far face, which DFT holds as they are. r²SCAN+rVV10 in our DFT code (PAW, 480 eV, dipole correction) relaxed up to 6 Å on each side of the interface, and the same atoms of each slab alone, for up to three pairs of endings. The values are those of the pair with the highest work of separation less the cost of its two cuts, which is the potential's less what the bare slabs gain in DFT. Band edges are those of the unstrained bulk crystals in HSE06, plus any spin–orbit shift from r²SCAN in VASP, lined up by the atoms' potentials in each slab's middle, and followed to the interface along any field there.", "check_against_measurements": {"summary": "The barriers were compared with published measurements on 249 pairs, whatever face was measured and with a pair's two barriers related by its measured gap, and were 0.45 eV off for electrons and 0.53 for holes (root mean square), with the largest misses on wide gaps. Their differences between two substrates under one metal beat predicting none, though for electrons only narrowly without the gaps of over 5 eV, but those between two metals on one substrate didn't: they were 0.44 eV off against 0.38, though 70% of those measured at 0.2 eV or more had the right sign. The works were compared with those of 62 pairs, mostly from liquid drops on ceramics or glass and then raised by 28% (the median by which the solid metals' calculated surface energies exceed their liquids' measured surface tensions), and were 0.76 J/m² too high on average, most of all on nitrides, SiC and diamond, and their differences were worse than predicting none (1.04 against 0.54 J/m²). The dipole is unchecked. Where two metals' barriers were calculated to differ by 0.65 eV or more, the measured difference was typically a third of that, so a ranking of metals is the calculation's, and may not hold in real contacts. The 25 electron barriers that were calculated at 0.6 eV or less, with 1.5 eV or more for holes, were 0.5 eV too low on average. About a fifth of the library was added after this comparison: most of its magnets, ordered alloys and semimetals, every crystal of over 24 atoms, and those with Pr, Nd or a noble gas. Eleven electron barriers with those metals, seven of them Cr's, were then 0.77 eV off, or 0.43 without Cr on BN, which was 2.2 eV too low. Three more were stopped unfinished.", "properties": {"electron barrier": {"bar": "missed, with an error in a change of substrate of 0.63 eV, against a bar of 0.40 and 1.31 for predicting no change", "least_change_taken_as_resolved": "0.65 eV"}, "hole barrier": {"bar": "missed, with an error in a change of substrate of 0.80 eV, against a bar of 0.40 and 1.71 for predicting no change", "least_change_taken_as_resolved": "0.8 eV"}}, "failed": {"a barrier's change between two metals on one substrate": "an error of 0.44 eV, against a bar of 0.40 and 0.38 for predicting no change", "work of separation": "an error in a change of 1.04 J/m², against a bar of 0.45 and 0.54 for predicting no change"}}, "known_limit": "Against measurements of liquid metals on crystals with a gap, this method's works of separation did worse than predicting no change. They are those of ideal, clean faces, and can be many times the measured ones, above all on diamond, SiC and nitrides. Our DFT code often warns that a k-mesh, which is shifted off Γ, lacks the crystal's symmetry. For 107 bulk crystals with that warning, the HSE06 gaps were within 0.1 eV of VASP's. Its effect on the slabs is untested.", "warnings": ["Nothing tests how far the two crystals would react in time, or whether this interface could be grown. Other faces, endings or oxygen contents can give very different values."], "caution": "Some of these results are doubtful; see the notes after them.", "substrate": {"formula": "MgSiAs2", "space_group": "I-42d", "lattice_lengths_A": [5.901, 5.901, 10.67], "face": "(110)", "cells_in_the_ending": 1, "outer_planes_before_relaxing": "MgSiAs, As at 0.3 Å, MgSiAs at 2.2 Å, As at 2.4 Å", "on_the_relaxed_bare_face": "each element's outermost atom lies at a depth of 0.0 Å for As, 0.8 Å for Mg and 0.9 Å for Si", "hse06_gap_eV": 1.76, "r2scan_rvv10_gap_without_spin_orbit_coupling_eV": 1.47, "spin_orbit_coupling_included": true, "bare_ionisation_energy_eV": 5.51, "bare_electron_affinity_eV": 3.75}, "film": {"formula": "Ca", "space_group": "Fm-3m", "lattice_lengths_A": [5.555, 5.555, 5.555], "face": "(111)", "cells_in_the_ending": 1, "outer_planes_before_relaxing": "Ca, Ca at 3.2 Å", "note": "The lattice lengths are the unstrained crystal's, and the bare levels the strained film's.", "bare_work_function_eV": 3.22}, "fit": "7 cells of Ca(111) on 2 of MgSiAs₂(110), with [1-21] along [1-11], in 89.0 Å² and 116 atoms; the film is strained by −0.4% and −4.4% in the plane and +0.5% along its normal", "values": {"electron_barrier_eV": 0.1, "hole_barrier_eV": 1.66, "work_of_separation_J_per_m2": 1.65, "shortest_distance_across_A": 2.87, "interface_dipole_eV": -0.63}, "standard_errors": {"electron_barrier_eV": 0.2, "hole_barrier_eV": 0.2, "interface_dipole_eV": 0.2}, "definitions": {"electron_barrier_eV": "The substrate's conduction edge less the Fermi level.", "hole_barrier_eV": "The Fermi level less the substrate's valence edge.", "work_of_separation_J_per_m2": "The energy to part the interface into two relaxed slabs, with the film still strained.", "shortest_distance_across_A": "The shortest distance between an atom of the substrate and one of the film.", "interface_dipole_eV": "How far joining raises the film's levels against the substrate's, from where a common vacuum level puts them.", "standard_errors": "Rough allowances for tied endings, a field in a slab, charge in r²SCAN's bands or a semimetal's gap on the k-mesh. They aren't statistical, and leave out the method's own error."}, "search": ["the learned potential PET-MAD, with D3's dispersion, relaxed 32 placings, and has a work of separation of 1.72 J/m² for this one", "MgSiAs₂ ends, before relaxing and in one cell of its face, in MgSiAs, As at 0.3 Å, MgSiAs at 2.2 Å, As at 2.4 Å"], "other_endings": [], "bonding": "shortest distance across 2.87 Å (Ca–As, the film's atom first); contacts within 1.17 times their covalent radii and 0.7 Å of both atoms' shortest: Ca–As 11.2 per nm² at 2.87–3.28 Å, Ca–Si 4.5 per nm² at 2.94–3.26 Å, Ca–Mg 5.6 per nm² at 3.19–3.70 Å", "structure": {"cell_A": [[6.773, 0.0, 0.0], [-3.263, 13.147, 0.0], [0.0, 0.0, 48.0]], "symbols": "As Mg Si As As Mg Si As As Mg Si As As Mg Si As As Mg Si As As Mg Si As As Mg Si As As Mg Si As As Mg Si As As Mg Si As As Mg Si As As Mg Si As As Mg Si As As Mg Si As As Mg Si As As Mg Si As As Mg Si As As Mg Si As As Mg Si As As Mg Si As As Mg Si As As Mg Si As Ca Ca Ca Ca Ca Ca Ca Ca Ca Ca Ca Ca Ca Ca Ca Ca Ca Ca Ca Ca Ca Ca Ca Ca Ca Ca Ca Ca", "substrate_atoms": 88, "positions_from_the_learned_potential_A": [[2.39, 0.63, 7.42], [2.84, 3.06, 8.2], [-2.77, 13.02, 8.3], [5.25, 4.17, 7.85], [5.78, 0.91, 9.75], [3.32, 0.01, 9.83], [-0.79, 3.27, 9.91], [1.44, 4.01, 10.14], [4.84, 3.98, 11.87], [3.49, 13.14, 12.03], [2.59, 3.29, 12.05], [2.43, 0.93, 12.16], [1.61, 4.23, 13.96], [-0.82, 3.29, 14.11], [3.39, -0.0, 14.11], [5.63, 0.7, 14.26], [2.24, 0.7, 16.05], [2.57, 3.29, 16.2], [0.0, 0.0, 16.2], [5.0, 4.23, 16.35], [5.81, 0.94, 18.13], [1.75, 6.57, 18.28], [-0.82, 3.29, 18.28], [1.43, 3.99, 18.43], [4.81, 3.99, 20.22], [0.0, 0.0, 20.37], [2.57, 3.29, 20.37], [2.43, 0.94, 20.52], [1.61, 4.23, 22.31], [-0.82, 3.29, 22.46], [3.39, -0.0, 22.46], [5.63, 0.7, 22.61], [2.26, 0.68, 24.41], [2.55, 3.26, 24.51], [-3.24, 13.11, 24.5], [5.01, 4.15, 24.79], [5.98, 0.75, 26.56], [1.98, 6.57, 26.52], [6.0, 3.11, 26.72], [1.44, 3.97, 26.82], [4.9, 4.02, 28.67], [-2.48, 12.58, 28.22], [2.51, 3.33, 28.89], [2.83, 0.9, 29.02], [0.76, 7.2, 7.42], [1.21, 9.64, 8.2], [-1.13, 6.44, 8.3], [3.62, 10.74, 7.85], [4.15, 7.48, 9.75], [1.69, 6.58, 9.83], [-2.43, 9.84, 9.91], [-0.2, 10.58, 10.14], [3.21, 10.55, 11.87], [5.12, 6.57, 12.03], [0.96, 9.86, 12.05], [0.8, 7.51, 12.16], [-0.02, 10.8, 13.96], [-2.45, 9.86, 14.11], [1.75, 6.57, 14.11], [4.0, 7.28, 14.26], [0.61, 7.28, 16.05], [0.94, 9.86, 16.2], [-1.63, 6.57, 16.2], [3.37, 10.8, 16.35], [4.18, 7.51, 18.13], [0.12, 13.15, 18.28], [-2.45, 9.86, 18.28], [-0.2, 10.56, 18.43], [3.18, 10.56, 20.22], [-1.63, 6.57, 20.37], [0.94, 9.86, 20.37], [0.8, 7.51, 20.52], [-0.02, 10.8, 22.31], [-2.45, 9.86, 22.46], [1.75, 6.57, 22.46], [4.0, 7.28, 22.61], [0.61, 7.28, 24.43], [0.81, 9.91, 24.58], [5.15, 6.53, 24.49], [3.27, 10.77, 24.7], [4.3, 7.53, 26.47], [3.5, 0.09, 26.62], [4.24, 9.88, 26.63], [-0.34, 10.68, 26.86], [3.11, 10.19, 28.74], [-0.66, 5.86, 27.23], [0.63, 9.75, 28.84], [0.87, 7.32, 28.82], [0.55, 1.4, 40.58], [5.22, 5.13, 37.45], [-0.34, 3.23, 34.28], [4.27, 2.83, 31.26], [0.59, 5.16, 40.58], [-1.52, 8.88, 37.45], [-0.43, 6.94, 34.18], [4.03, 7.05, 29.51], [3.95, 3.28, 40.58], [1.85, 7.01, 37.45], [2.94, 5.15, 33.97], [0.58, 4.99, 30.67], [0.62, 8.91, 40.58], [-1.48, 12.64, 37.45], [-0.18, 10.75, 34.33], [-1.99, 10.5, 31.15], [3.99, 7.04, 40.58], [1.89, 10.76, 37.45], [3.19, 8.87, 34.35], [1.23, 8.6, 31.44], [0.66, 12.67, 40.58], [1.81, 3.25, 37.45], [3.05, 1.3, 34.37], [1.02, 1.34, 31.23], [4.02, 10.79, 40.58], [5.18, 1.37, 37.45], [3.14, 12.59, 34.15], [1.3, 12.26, 30.66]], "relaxed_positions_A": [[2.39, 0.63, 7.42], [2.84, 3.06, 8.2], [-2.77, 13.02, 8.3], [5.25, 4.17, 7.85], [5.78, 0.91, 9.75], [3.32, 0.01, 9.83], [-0.79, 3.27, 9.91], [1.44, 4.01, 10.14], [4.84, 3.98, 11.87], [3.49, 13.14, 12.03], [2.59, 3.29, 12.05], [2.43, 0.93, 12.16], [1.61, 4.23, 13.96], [-0.82, 3.29, 14.11], [3.39, 0.0, 14.11], [5.63, 0.7, 14.26], [2.24, 0.7, 16.05], [2.57, 3.29, 16.2], [0.0, 0.0, 16.2], [5.0, 4.23, 16.35], [5.81, 0.94, 18.13], [1.75, 6.57, 18.28], [-0.82, 3.29, 18.28], [1.43, 3.99, 18.43], [4.81, 3.99, 20.22], [0.0, 0.0, 20.37], [2.57, 3.29, 20.37], [2.43, 0.94, 20.52], [1.61, 4.23, 22.31], [-0.82, 3.29, 22.46], [3.39, 0.0, 22.46], [5.63, 0.7, 22.61], [2.25, 0.68, 24.41], [2.52, 3.27, 24.55], [-3.26, 13.12, 24.53], [4.98, 4.17, 24.73], [5.86, 0.79, 26.53], [2.01, 6.56, 26.54], [5.91, 3.15, 26.68], [1.36, 3.99, 26.81], [4.79, 4.05, 28.64], [-3.07, 13.06, 28.73], [2.4, 3.31, 28.88], [2.72, 0.91, 29.06], [0.76, 7.2, 7.42], [1.21, 9.64, 8.2], [-1.13, 6.44, 8.3], [3.62, 10.74, 7.85], [4.15, 7.48, 9.75], [1.69, 6.58, 9.83], [-2.43, 9.84, 9.91], [-0.2, 10.58, 10.14], [3.21, 10.55, 11.87], [5.12, 6.57, 12.03], [0.96, 9.86, 12.05], [0.8, 7.51, 12.16], [-0.02, 10.8, 13.96], [-2.45, 9.86, 14.11], [1.75, 6.57, 14.11], [4.0, 7.28, 14.26], [0.61, 7.28, 16.05], [0.94, 9.86, 16.2], [-1.63, 6.57, 16.2], [3.37, 10.8, 16.35], [4.18, 7.51, 18.13], [0.12, 13.15, 18.28], [-2.45, 9.86, 18.28], [-0.2, 10.56, 18.43], [3.18, 10.56, 20.22], [-1.63, 6.57, 20.37], [0.94, 9.86, 20.37], [0.8, 7.51, 20.52], [-0.02, 10.8, 22.31], [-2.45, 9.86, 22.46], [1.75, 6.57, 22.46], [4.0, 7.28, 22.61], [0.63, 7.25, 24.41], [0.91, 9.87, 24.55], [5.15, 6.53, 24.51], [3.35, 10.78, 24.69], [4.33, 7.56, 26.47], [3.37, 0.04, 26.71], [4.35, 9.94, 26.64], [-0.19, 10.59, 26.78], [3.17, 10.3, 28.68], [-0.65, 5.93, 27.39], [0.77, 9.77, 28.79], [0.97, 7.32, 28.87], [0.61, 1.38, 40.66], [5.28, 5.11, 37.52], [-0.3, 3.22, 34.37], [4.37, 2.73, 31.16], [0.65, 5.14, 40.66], [-1.46, 8.87, 37.52], [-0.37, 6.92, 34.31], [3.98, 7.06, 29.66], [4.01, 3.26, 40.66], [1.91, 6.99, 37.52], [3.01, 5.12, 33.93], [0.57, 5.03, 30.77], [0.68, 8.9, 40.66], [-1.42, 12.62, 37.52], [-0.17, 10.75, 34.39], [-2.15, 10.63, 31.19], [4.05, 7.02, 40.66], [1.95, 10.74, 37.52], [3.21, 8.84, 34.37], [1.06, 8.63, 31.48], [0.72, 12.65, 40.66], [1.88, 3.23, 37.52], [3.13, 1.3, 34.45], [1.09, 1.38, 31.42], [4.08, 10.77, 40.66], [5.24, 1.35, 37.52], [3.16, 12.57, 34.24], [1.18, 12.28, 30.83]], "largest_force_eV_per_A": 0.048}, "notes_on_the_results": {"warnings": ["The Fermi level has reached r²SCAN's own conduction band, whose carriers hold it back, so the barriers are less sure. The edges are read just behind the relaxed atoms.", "The joined cell has rearranged, moving an atom of Mg in MgSiAs₂ by 1.8 Å and an atom of Ca in Ca by 1.5 Å, and another search could end elsewhere."]}, "run_times": ["structure search with the learned potential PET-MAD and D3 (116 atoms): 238 s on 16 vCPUs (AMD EPYC).", "r²SCAN+rVV10 potentials and edges of a bulk crystal in our DFT code (8 atoms): 14 s on 16 vCPUs (Intel Xeon).", "HSE06 band edges of a bulk crystal in our DFT code (8 atoms): 16 s on 16 vCPUs (AMD EPYC).", "r²SCAN+rVV10 relaxation of a slab in our DFT code, 2 runs (88 to 116 atoms): 216 to 509 s each on 16 vCPUs (AMD EPYC, Intel Xeon).", "r²SCAN+rVV10 single point of a slab in our DFT code, 2 runs (88 to 116 atoms): 195 to 346 s each on 16 vCPUs (AMD EPYC).", "r²SCAN+rVV10 relaxation of a slab in our DFT code (28 atoms): 52 s on 16 vCPUs (AMD EPYC).", "r²SCAN+rVV10 single point of a slab in our DFT code (28 atoms): 218 s on 16 vCPUs (Intel Xeon)."]}